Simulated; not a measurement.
{"series": "Au clusters on monolayer WSe₂", "what_changes": "the number of atoms", "about": "These values are gathered from the members' own records, and the series may have further members that aren't given here. A pair of members is compared in the methods that have both. The methods disagree on it if two put it in opposite orders, each by more than any stated margin, and it's otherwise too close to tell if one is within that margin. Signs are counted likewise. A percentage is null where the mean size is within the margin. Agreement between methods doesn't show that they're right.", "quantities": [{"quantity": "heaped less flat, for the whole cluster (positive if flat is lower), in eV", "methods_and_checks": ["Slab DFT in our DFT code, on the lowest flat and heaped clusters that a search with learned potentials and DFT found. Each semilocal method relaxed those, and any hybrid's or VASP's values are single points. A positive binding is a gain. One that breaks or much stretches a bond of the slab counts as reacted, and is used only where no other was found, or where most clusters react. A cluster is heaped if an atom sits on top of others, or stands over 1.2 Å above one and clearly further from the slab, so an upright one counts. Any other is called flat, and can be tilted, puckered or even three-dimensional. Either may be a saddle. This method missed our own marks against measurements. In r²SCAN+rVV10, dimers' binding on metals had a median error of 47% (0.09 eV; always guessing the measured median gives 34%), too strong in 6 of 14, with the right sign in 10 of 11 changes over 0.1 eV. Lone atoms' binding, nearly all on metals, had a median error of 26% (0.53 eV; always guessing the measured median gives 15%), too strong in 21 of 26, with the right sign in 48 of 62 changes over 0.1 eV. Whether the flat cluster of six is the lower gave the observed wetting in 50 of 59 pairs, and wrongly said 'wets' in 9 and 'does not wet' in 0, while guessing that metals alone are wetted gets 50. No nitride, silica or passivated face was among these. The search can miss a form's lowest cluster, and the slab, its mesh or a sheet's cell can be too small. A search of twice the effort from another seed, on 25 random pairs whose surface mostly stays intact, ended over 0.1 eV lower for 8 of 129 structures and as much higher for 1 (by at most 1.2 eV, or 11% of that one's binding against free atoms). It found 6 forms that the first hadn't, and missed 3. With a denser mesh (and a metal one layer thicker) or a wider sheet, the binding per atom of 12 clusters of four against free atoms moved by at most 0.09 eV (2%). Heaped less flat moved by at most 0.11 eV (10% of its mean size), but for one case whose new search missed the lowest heap, by 2.0 eV."], "members": [{"member": "2 atoms", "r²SCAN+rVV10": -0.35, "PBEsol": -0.31, "rev-vdW-DF2": -0.36, "HSE06+D3(BJ)": -0.22}, {"member": "4 atoms", "r²SCAN+rVV10": -0.88, "PBEsol": -0.91, "rev-vdW-DF2": -0.8, "HSE06+D3(BJ)": -0.65}, {"member": "5 atoms", "note": "Its flat form's atoms differ in height by 1.0 Å, so that form isn't a level layer. Its own record lists doubts.", "r²SCAN+rVV10": -0.09, "PBEsol": -0.15, "rev-vdW-DF2": -0.1}, {"member": "6 atoms", "note": "Its flat form's atoms differ in height by 0.9 Å, so that form isn't a level layer. Its own record lists doubts.", "r²SCAN+rVV10": -0.05, "PBEsol": -0.2, "rev-vdW-DF2": -0.08, "HSE06+D3(BJ)": 0.33}], "agreement": {"margin": 0.05, "all methods": {"on_each_member's_sign": {"agree": 3, "disagree": 1}, "on_each_pair's_order": {"agree": 5, "disagree": 0, "too_close_to_tell": 1}}, "PBEsol against r²SCAN+rVV10": {"on_each_member's_sign": {"agree": 3, "disagree": 0, "too_close_to_tell": 1}, "on_each_pair's_order": {"agree": 5, "disagree": 0, "too_close_to_tell": 1}, "mean_difference": -0.05, "mean_absolute_difference_as_percent_of_the_mean_size": 20.4, "mean_absolute_difference_in_changes_between_members_as_percent_of_their_mean_size": 21.8}, "rev-vdW-DF2 against r²SCAN+rVV10": {"on_each_member's_sign": {"agree": 3, "disagree": 0, "too_close_to_tell": 1}, "on_each_pair's_order": {"agree": 5, "disagree": 0, "too_close_to_tell": 1}, "mean_difference": 0.0075, "mean_absolute_difference_as_percent_of_the_mean_size": 9.5, "mean_absolute_difference_in_changes_between_members_as_percent_of_their_mean_size": 12.0}, "HSE06+D3(BJ) against r²SCAN+rVV10": {"on_each_member's_sign": {"agree": 2, "disagree": 0, "too_close_to_tell": 1}, "on_each_pair's_order": {"agree": 3, "disagree": 0}, "mean_difference": 0.247, "mean_absolute_difference_as_percent_of_the_mean_size": 57.8, "mean_absolute_difference_in_changes_between_members_as_percent_of_their_mean_size": 30.1}}}, {"quantity": "binding of the last atom, against a lone adatom, in eV", "methods_and_checks": ["Slab DFT in our DFT code, on the lowest flat and heaped clusters that a search with learned potentials and DFT found. Each semilocal method relaxed those, and any hybrid's or VASP's values are single points. A positive binding is a gain. One that breaks or much stretches a bond of the slab counts as reacted, and is used only where no other was found, or where most clusters react. A cluster is heaped if an atom sits on top of others, or stands over 1.2 Å above one and clearly further from the slab, so an upright one counts. Any other is called flat, and can be tilted, puckered or even three-dimensional. Either may be a saddle. This method missed our own marks against measurements. In r²SCAN+rVV10, dimers' binding on metals had a median error of 47% (0.09 eV; always guessing the measured median gives 34%), too strong in 6 of 14, with the right sign in 10 of 11 changes over 0.1 eV. Lone atoms' binding, nearly all on metals, had a median error of 26% (0.53 eV; always guessing the measured median gives 15%), too strong in 21 of 26, with the right sign in 48 of 62 changes over 0.1 eV. Whether the flat cluster of six is the lower gave the observed wetting in 50 of 59 pairs, and wrongly said 'wets' in 9 and 'does not wet' in 0, while guessing that metals alone are wetted gets 50. No nitride, silica or passivated face was among these. The search can miss a form's lowest cluster, and the slab, its mesh or a sheet's cell can be too small. A search of twice the effort from another seed, on 25 random pairs whose surface mostly stays intact, ended over 0.1 eV lower for 8 of 129 structures and as much higher for 1 (by at most 1.2 eV, or 11% of that one's binding against free atoms). It found 6 forms that the first hadn't, and missed 3. With a denser mesh (and a metal one layer thicker) or a wider sheet, the binding per atom of 12 clusters of four against free atoms moved by at most 0.09 eV (2%). Heaped less flat moved by at most 0.11 eV (10% of its mean size), but for one case whose new search missed the lowest heap, by 2.0 eV."], "members": [{"member": "2 atoms", "r²SCAN+rVV10": 1.98, "PBEsol": 1.88, "rev-vdW-DF2": 1.86, "HSE06+D3(BJ)": 1.77}, {"member": "3 atoms", "r²SCAN+rVV10": 1.18, "PBEsol": 1.11, "rev-vdW-DF2": 0.99}, {"member": "4 atoms", "r²SCAN+rVV10": 2.14, "PBEsol": 2.08, "rev-vdW-DF2": 1.96}, {"member": "5 atoms", "note": "Its flat form's atoms differ in height by 1.0 Å, so that form isn't a level layer. Its own record lists doubts.", "r²SCAN+rVV10": 1.4, "PBEsol": 1.38, "rev-vdW-DF2": 1.19}, {"member": "6 atoms", "note": "Its flat form's atoms differ in height by 0.9 Å, so that form isn't a level layer. Its own record lists doubts.", "r²SCAN+rVV10": 2.46, "PBEsol": 2.43, "rev-vdW-DF2": 2.25}], "agreement": {"margin": 0.05, "all methods": {"on_each_member's_sign": {"agree": 5, "disagree": 0}, "on_each_pair's_order": {"agree": 10, "disagree": 0}}, "PBEsol against r²SCAN+rVV10": {"on_each_member's_sign": {"agree": 5, "disagree": 0}, "on_each_pair's_order": {"agree": 10, "disagree": 0}, "mean_difference": -0.056, "mean_absolute_difference_as_percent_of_the_mean_size": 3.1, "mean_absolute_difference_in_changes_between_members_as_percent_of_their_mean_size": 6.1}, "rev-vdW-DF2 against r²SCAN+rVV10": {"on_each_member's_sign": {"agree": 5, "disagree": 0}, "on_each_pair's_order": {"agree": 10, "disagree": 0}, "mean_difference": -0.182, "mean_absolute_difference_as_percent_of_the_mean_size": 9.9, "mean_absolute_difference_in_changes_between_members_as_percent_of_their_mean_size": 6.4}}}, {"quantity": "energy per atom over the bulk metal, in eV", "methods_and_checks": ["Slab DFT in our DFT code, on the lowest flat and heaped clusters that a search with learned potentials and DFT found. Each semilocal method relaxed those, and any hybrid's or VASP's values are single points. A positive binding is a gain. One that breaks or much stretches a bond of the slab counts as reacted, and is used only where no other was found, or where most clusters react. A cluster is heaped if an atom sits on top of others, or stands over 1.2 Å above one and clearly further from the slab, so an upright one counts. Any other is called flat, and can be tilted, puckered or even three-dimensional. Either may be a saddle. This method missed our own marks against measurements. In r²SCAN+rVV10, dimers' binding on metals had a median error of 47% (0.09 eV; always guessing the measured median gives 34%), too strong in 6 of 14, with the right sign in 10 of 11 changes over 0.1 eV. Lone atoms' binding, nearly all on metals, had a median error of 26% (0.53 eV; always guessing the measured median gives 15%), too strong in 21 of 26, with the right sign in 48 of 62 changes over 0.1 eV. Whether the flat cluster of six is the lower gave the observed wetting in 50 of 59 pairs, and wrongly said 'wets' in 9 and 'does not wet' in 0, while guessing that metals alone are wetted gets 50. No nitride, silica or passivated face was among these. The search can miss a form's lowest cluster, and the slab, its mesh or a sheet's cell can be too small. A search of twice the effort from another seed, on 25 random pairs whose surface mostly stays intact, ended over 0.1 eV lower for 8 of 129 structures and as much higher for 1 (by at most 1.2 eV, or 11% of that one's binding against free atoms). It found 6 forms that the first hadn't, and missed 3. With a denser mesh (and a metal one layer thicker) or a wider sheet, the binding per atom of 12 clusters of four against free atoms moved by at most 0.09 eV (2%). Heaped less flat moved by at most 0.11 eV (10% of its mean size), but for one case whose new search missed the lowest heap, by 2.0 eV."], "members": [{"member": "2 atoms", "r²SCAN+rVV10": 1.88, "PBEsol": 1.78, "rev-vdW-DF2": 1.58}, {"member": "3 atoms", "r²SCAN+rVV10": 1.82, "PBEsol": 1.72, "rev-vdW-DF2": 1.56}, {"member": "4 atoms", "r²SCAN+rVV10": 1.55, "PBEsol": 1.45, "rev-vdW-DF2": 1.31}, {"member": "5 atoms", "note": "Its flat form's atoms differ in height by 1.0 Å, so that form isn't a level layer. Its own record lists doubts.", "r²SCAN+rVV10": 1.53, "PBEsol": 1.43, "rev-vdW-DF2": 1.31}, {"member": "6 atoms", "note": "Its flat form's atoms differ in height by 0.9 Å, so that form isn't a level layer. Its own record lists doubts.", "r²SCAN+rVV10": 1.34, "PBEsol": 1.24, "rev-vdW-DF2": 1.13}], "agreement": {"margin": 0.04, "all methods": {"on_each_member's_sign": {"agree": 5, "disagree": 0}, "on_each_pair's_order": {"agree": 8, "disagree": 0, "too_close_to_tell": 2}}, "PBEsol against r²SCAN+rVV10": {"on_each_member's_sign": {"agree": 5, "disagree": 0}, "on_each_pair's_order": {"agree": 9, "disagree": 0, "too_close_to_tell": 1}, "mean_difference": -0.1, "mean_absolute_difference_as_percent_of_the_mean_size": 6.2, "mean_absolute_difference_in_changes_between_members_as_percent_of_their_mean_size": 0.0}, "rev-vdW-DF2 against r²SCAN+rVV10": {"on_each_member's_sign": {"agree": 5, "disagree": 0}, "on_each_pair's_order": {"agree": 8, "disagree": 0, "too_close_to_tell": 2}, "mean_difference": -0.246, "mean_absolute_difference_as_percent_of_the_mean_size": 15.1, "mean_absolute_difference_in_changes_between_members_as_percent_of_their_mean_size": 16.1}}}]}